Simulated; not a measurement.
{"material": "Cmc2₁ Sr₂Nb₂O₇(010) on P2₁/c LaTaO₄(100)", "family": "junctions of semiconductors and insulators", "design": {"substrate": "LaTaO4", "film": "Sr2Nb2O7", "fit": 1}, "method": "One abrupt interface between two stoichiometric slabs in vacuum, at 0 K, with the film strained to the substrate. Indices are on the axes of each space group's standard setting. Each crystal was relaxed beforehand in r²SCAN+rVV10 in VASP. The learned potential PET-MAD ranked its faces and endings, and with D3 chose the arrangement, and but for magnetic metals and some other magnets set the film's thinning and inner displacements and each slab's far face, which DFT holds as they are. r²SCAN+rVV10 in our DFT code (PAW, 480 eV, dipole correction) relaxed up to 6 Å on each side of the interface, and the same atoms of each slab alone, for up to three pairs of endings. The values are those of the pair with the highest work of separation less the cost of its two cuts, which is the potential's less what the bare slabs gain in DFT. Band edges are those of the unstrained bulk crystals in HSE06, plus any spin–orbit shift from r²SCAN in VASP, lined up by the atoms' potentials in each slab's middle, and followed to the interface along any field there.", "check_against_measurements": {"summary": "The valence offsets were compared with published measurements on 103 pairs, whatever face was measured, and the conduction offsets on 40, many of them derived from measured gaps. They were 0.91 and 0.93 eV off (root mean square). Half of the valence offsets were within 0.38 eV, but 19 missed by over 1 eV, and the worst by 3.9 eV. Sorted afterwards, those with a face that is said to be made neutral by a partly filled plane, or with a warning of a field, did no better than predicting no change, and those with a gap of over 6 eV were about 1.2 eV off. The work and the dipole are unchecked. About a fifth of the library was added after this comparison: most of its magnets, ordered alloys and semimetals, every crystal of over 24 atoms, and those with Pr, Nd or a noble gas.", "properties": {"valence offset": {"bar": "missed, with a mean error in a change of 0.92 eV, against a bar of 0.35 and 1.76 for predicting no change", "least_change_taken_as_resolved": "0.95 eV"}, "conduction offset": {"bar": "missed, with a mean error in a change of 0.70 eV, against a bar of 0.35 and 1.42 for predicting no change", "least_change_taken_as_resolved": "0.95 eV"}}}, "known_limit": "Our DFT code often warns that a k-mesh, which is shifted off Γ, lacks the crystal's symmetry. For 107 bulk crystals with that warning, the HSE06 gaps were within 0.1 eV of VASP's. Its effect on the slabs is untested.", "warnings": ["Nothing tests how far the two crystals would react in time, or whether this interface could be grown. Other faces, endings or oxygen contents can give very different values."], "substrate": {"formula": "LaTaO4", "space_group": "P2_1/c", "lattice_lengths_A": [7.617, 5.561, 7.799], "face": "(100)", "cells_in_the_ending": 1, "outer_planes_before_relaxing": "La₂O₂, O₂ at 0.3 Å, Ta₂O₂ at 1.6 Å, O₂ at 2.5 Å", "on_the_relaxed_bare_face": "each element's outermost atom lies at a depth of 0.0 Å for O, 0.6 Å for La and 1.4 Å for Ta", "hse06_gap_eV": 5.0, "r2scan_rvv10_gap_without_spin_orbit_coupling_eV": 3.98, "spin_orbit_coupling_included": true, "bare_ionisation_energy_eV": 7.08, "bare_electron_affinity_eV": 2.08}, "film": {"formula": "Sr2Nb2O7", "space_group": "Cmc2_1", "lattice_lengths_A": [3.961, 26.652, 5.713], "face": "(010)", "cells_in_the_ending": 1, "outer_planes_before_relaxing": "SrO, O at 0.4 Å, Nb at 1.4 Å, O at 1.7 Å", "on_the_relaxed_bare_face": "each element's outermost atom lies at a depth of 0.0 Å for O, 0.0 Å for Sr and 1.3 Å for Nb", "note": "The lattice lengths are the unstrained crystal's, and the bare levels the strained film's.", "hse06_gap_eV": 4.05, "r2scan_rvv10_gap_without_spin_orbit_coupling_eV": 3.18, "spin_orbit_coupling_included": true, "bare_ionisation_energy_eV": 6.6, "bare_electron_affinity_eV": 2.55}, "fit": "2 cells of Sr₂Nb₂O₇(010) on 1 of LaTaO₄(100), with [001] along [010], in 43.4 Å² and 160 atoms; the film is strained by −1.6% and −2.7% in the plane and +1.9% along its normal", "values": {"valence_offset_eV": -0.66, "conduction_offset_eV": -1.61, "work_of_separation_J_per_m2": 1.53, "shortest_distance_across_A": 2.37, "interface_dipole_eV": -1.14, "alignment": "staggered (type II), with the lower conduction edge in Sr₂Nb₂O₇ and the higher valence edge in LaTaO₄"}, "standard_errors": {}, "definitions": {"valence_offset_eV": "The film's valence edge less the substrate's.", "conduction_offset_eV": "The film's conduction edge less the substrate's.", "work_of_separation_J_per_m2": "The energy to part the interface into two relaxed slabs, with the film still strained.", "shortest_distance_across_A": "The shortest distance between an atom of the substrate and one of the film.", "interface_dipole_eV": "How far joining raises the film's levels against the substrate's, from where a common vacuum level puts them."}, "search": ["the learned potential PET-MAD, with D3's dispersion, relaxed 32 placings, and has a work of separation of 1.59 J/m² for this one", "LaTaO₄ ends, before relaxing and in one cell of its face, in La₂O₂, O₂ at 0.3 Å, Ta₂O₂ at 1.6 Å, O₂ at 2.5 Å", "Sr₂Nb₂O₇ ends, before relaxing and in one cell of its face, in SrO, O at 0.4 Å, Nb at 1.4 Å, O at 1.7 Å"], "other_endings": [], "bonding": "shortest distance across 2.37 Å (Sr–O, the film's atom first); contacts within 1.17 times their covalent radii and 0.7 Å of both atoms' shortest: Sr–O 6.9 per nm² at 2.37–2.58 Å, O–La 9.2 per nm² at 2.56–2.87 Å", "structure": {"cell_A": [[5.561, 0.0, 0.0], [0.0, 7.799, 0.0], [0.0, 0.0, 61.44]], "symbols": "O O La La O O Ta Ta O O O O O O O O Ta Ta O O La La O O O O La La O O Ta Ta O O O O O O O O Ta Ta O O La La O O O O La La O O Ta Ta O O O O O O O O Ta Ta O O La La O O O Sr O Nb O O O Nb Sr O O O O Sr Nb O O O Nb O Sr O O Sr O Nb O O O Nb Sr O O O O Sr Nb O O O Nb O Sr O O Sr O Nb O O O Nb Sr O O O O Sr Nb O O O Nb O Sr O O Sr O Nb O O O Nb Sr O O O O Sr Nb O O O Nb O Sr O", "substrate_atoms": 72, "positions_from_the_learned_potential_A": [[0.04, 1.83, 6.96], [2.74, 5.72, 6.96], [4.11, 3.58, 7.58], [4.24, 7.48, 7.58], [2.84, 1.55, 7.28], [5.5, 5.45, 7.28], [1.31, 1.71, 8.39], [1.47, 5.61, 8.39], [0.97, 7.57, 8.48], [1.81, 3.67, 8.48], [3.23, 6.16, 9.41], [5.11, 2.25, 9.41], [2.34, 1.47, 10.12], [0.44, 5.38, 10.12], [4.64, 0.03, 11.01], [3.71, 3.93, 11.01], [4.27, 5.82, 11.03], [4.07, 1.92, 11.03], [2.84, 6.1, 12.29], [5.51, 2.2, 12.29], [1.51, 4.0, 12.34], [1.27, 0.1, 12.34], [5.47, 5.78, 12.64], [2.87, 1.88, 12.64], [0.09, 0.25, 14.39], [2.69, 4.15, 14.39], [4.05, 2.03, 14.68], [4.29, 5.93, 14.68], [2.73, 7.74, 14.73], [0.06, 3.84, 14.73], [1.3, 0.18, 15.99], [1.48, 4.08, 15.99], [0.92, 6.01, 16.0], [1.86, 2.11, 16.0], [3.25, 4.61, 16.84], [5.09, 0.71, 16.84], [2.31, 7.71, 17.65], [0.47, 3.81, 17.65], [4.64, 6.32, 18.49], [3.7, 2.42, 18.49], [4.26, 4.35, 18.5], [4.08, 0.45, 18.5], [2.84, 4.59, 19.76], [5.51, 0.69, 19.76], [1.51, 2.49, 19.81], [1.27, 6.39, 19.81], [5.47, 4.27, 20.1], [2.87, 0.37, 20.1], [0.09, 6.54, 21.85], [2.69, 2.64, 21.85], [4.05, 0.52, 22.15], [4.29, 4.42, 22.15], [2.73, 6.23, 22.19], [0.06, 2.33, 22.19], [1.3, 6.46, 23.46], [1.48, 2.57, 23.48], [0.91, 4.5, 23.44], [1.86, 0.6, 23.46], [3.25, 3.12, 24.29], [5.1, 7.03, 24.31], [2.34, 6.15, 25.07], [0.46, 2.3, 25.11], [4.64, 4.85, 25.97], [3.7, 0.95, 25.95], [4.25, 2.92, 25.99], [4.06, 6.81, 25.96], [2.72, 3.11, 27.09], [5.48, 7.0, 27.24], [1.49, 1.06, 27.24], [1.26, 4.94, 27.26], [5.42, 2.83, 27.59], [2.78, 6.76, 27.48], [0.02, 2.97, 54.48], [1.35, 4.93, 53.78], [2.77, 2.98, 54.1], [4.31, 2.98, 53.18], [4.49, 4.93, 52.78], [0.66, 2.97, 51.76], [3.47, 2.98, 51.21], [1.77, 2.98, 50.29], [4.57, 4.93, 50.12], [1.88, 4.92, 50.03], [0.34, 2.97, 48.92], [3.12, 2.96, 48.52], [4.67, 4.93, 47.41], [1.78, 4.93, 47.33], [4.52, 3.0, 47.15], [0.67, 2.97, 46.21], [3.39, 2.96, 45.71], [1.79, 4.92, 44.63], [1.58, 2.97, 44.34], [0.08, 2.97, 43.31], [4.16, 4.93, 43.06], [2.74, 6.87, 42.88], [5.52, 4.92, 40.98], [1.38, 2.98, 40.8], [2.86, 4.92, 40.55], [4.36, 4.93, 39.53], [4.57, 2.97, 39.23], [0.61, 4.91, 38.15], [3.45, 4.92, 37.65], [1.74, 4.95, 36.72], [4.55, 6.88, 36.53], [1.89, 2.98, 36.45], [0.34, 4.92, 35.35], [3.12, 4.91, 34.94], [4.54, 6.87, 33.75], [1.79, 2.97, 33.74], [4.54, 4.9, 33.59], [0.68, 5.0, 32.65], [3.4, 4.62, 32.16], [2.06, 6.87, 31.12], [1.65, 4.93, 30.79], [0.21, 5.1, 29.65], [4.45, 2.95, 29.86], [2.85, 4.74, 29.42], [0.02, 6.87, 54.48], [1.35, 1.03, 53.78], [2.77, 6.87, 54.1], [4.31, 6.88, 53.18], [4.49, 1.03, 52.78], [0.66, 6.87, 51.76], [3.47, 6.87, 51.21], [1.77, 6.88, 50.29], [4.57, 1.03, 50.12], [1.88, 1.02, 50.03], [0.34, 6.87, 48.92], [3.12, 6.86, 48.52], [4.67, 1.03, 47.41], [1.78, 1.03, 47.33], [4.52, 6.9, 47.15], [0.67, 6.86, 46.21], [3.39, 6.86, 45.71], [1.79, 1.02, 44.63], [1.58, 6.87, 44.34], [0.08, 6.87, 43.31], [4.16, 1.03, 43.06], [2.74, 2.97, 42.88], [5.52, 1.03, 40.98], [1.38, 6.88, 40.8], [2.86, 1.02, 40.55], [4.36, 1.03, 39.53], [4.57, 6.87, 39.23], [0.61, 1.01, 38.15], [3.45, 1.02, 37.65], [1.74, 1.05, 36.72], [4.55, 2.98, 36.53], [1.89, 6.88, 36.45], [0.34, 1.02, 35.35], [3.12, 1.02, 34.94], [4.78, 2.97, 33.91], [1.78, 6.87, 33.84], [4.54, 1.05, 33.59], [0.69, 0.94, 32.66], [3.42, 1.32, 32.14], [1.39, 2.97, 31.06], [1.64, 1.0, 30.81], [0.2, 0.83, 29.72], [4.13, 6.87, 29.45], [2.83, 1.19, 29.38]], "relaxed_positions_A": [[0.04, 1.83, 6.96], [2.74, 5.72, 6.96], [4.11, 3.58, 7.58], [4.24, 7.48, 7.58], [2.84, 1.55, 7.28], [5.5, 5.45, 7.28], [1.31, 1.71, 8.39], [1.47, 5.61, 8.39], [0.97, 7.57, 8.48], [1.81, 3.67, 8.48], [3.23, 6.16, 9.41], [5.11, 2.25, 9.41], [2.34, 1.47, 10.12], [0.44, 5.38, 10.12], [4.64, 0.03, 11.01], [3.71, 3.93, 11.01], [4.27, 5.82, 11.03], [4.07, 1.92, 11.03], [2.84, 6.1, 12.29], [5.51, 2.2, 12.29], [1.51, 4.0, 12.34], [1.27, 0.1, 12.34], [5.47, 5.78, 12.64], [2.87, 1.88, 12.64], [0.09, 0.25, 14.39], [2.69, 4.15, 14.39], [4.05, 2.03, 14.68], [4.29, 5.93, 14.68], [2.73, 7.74, 14.73], [0.06, 3.84, 14.73], [1.3, 0.18, 15.99], [1.48, 4.08, 15.99], [0.92, 6.01, 16.0], [1.86, 2.11, 16.0], [3.25, 4.61, 16.84], [5.09, 0.71, 16.84], [2.31, 7.71, 17.65], [0.47, 3.81, 17.65], [4.64, 6.32, 18.49], [3.7, 2.42, 18.49], [4.26, 4.35, 18.5], [4.08, 0.45, 18.5], [2.84, 4.59, 19.76], [5.51, 0.69, 19.76], [1.51, 2.49, 19.81], [1.27, 6.39, 19.81], [5.47, 4.27, 20.1], [2.87, 0.37, 20.1], [0.09, 6.54, 21.85], [2.69, 2.64, 21.85], [4.05, 0.52, 22.15], [4.29, 4.42, 22.15], [2.73, 6.23, 22.19], [0.06, 2.33, 22.19], [1.3, 6.47, 23.45], [1.48, 2.58, 23.46], [0.91, 4.5, 23.46], [1.86, 0.6, 23.47], [3.27, 3.12, 24.29], [5.09, 7.02, 24.31], [2.32, 6.16, 25.08], [0.48, 2.31, 25.12], [4.64, 4.84, 25.97], [3.71, 0.94, 25.95], [4.26, 2.89, 25.99], [4.05, 6.79, 25.95], [2.74, 3.1, 27.11], [5.48, 6.99, 27.24], [1.5, 1.05, 27.22], [1.26, 4.93, 27.24], [5.44, 2.82, 27.59], [2.78, 6.75, 27.49], [0.01, 2.97, 54.52], [1.35, 4.92, 53.82], [2.76, 2.97, 54.15], [4.3, 2.97, 53.22], [4.49, 4.92, 52.83], [0.65, 2.97, 51.8], [3.46, 2.97, 51.25], [1.77, 2.97, 50.33], [4.56, 4.92, 50.16], [1.87, 4.92, 50.07], [0.33, 2.97, 48.96], [3.12, 2.96, 48.56], [4.66, 4.92, 47.45], [1.77, 4.92, 47.37], [4.52, 3.0, 47.19], [0.67, 2.96, 46.25], [3.38, 2.96, 45.75], [1.78, 4.91, 44.67], [1.58, 2.97, 44.38], [0.07, 2.96, 43.35], [4.16, 4.92, 43.1], [2.74, 6.87, 42.92], [5.52, 4.92, 41.03], [1.37, 2.98, 40.84], [2.85, 4.92, 40.59], [4.35, 4.93, 39.57], [4.57, 2.97, 39.27], [0.61, 4.9, 38.19], [3.45, 4.91, 37.7], [1.74, 4.94, 36.76], [4.55, 6.88, 36.57], [1.88, 2.97, 36.49], [0.33, 4.92, 35.39], [3.12, 4.91, 34.98], [4.53, 6.87, 33.8], [1.79, 2.97, 33.76], [4.53, 4.89, 33.61], [0.66, 5.0, 32.68], [3.37, 4.63, 32.21], [2.04, 6.86, 31.15], [1.63, 4.92, 30.81], [0.2, 5.09, 29.67], [4.44, 2.95, 29.81], [2.84, 4.74, 29.45], [0.01, 6.87, 54.52], [1.35, 1.02, 53.82], [2.76, 6.87, 54.15], [4.3, 6.87, 53.22], [4.49, 1.02, 52.83], [0.65, 6.87, 51.8], [3.46, 6.87, 51.25], [1.77, 6.87, 50.33], [4.56, 1.02, 50.16], [1.87, 1.02, 50.07], [0.33, 6.87, 48.96], [3.12, 6.86, 48.56], [4.66, 1.02, 47.45], [1.77, 1.03, 47.37], [4.52, 6.9, 47.19], [0.67, 6.86, 46.25], [3.38, 6.86, 45.75], [1.78, 1.02, 44.67], [1.58, 6.87, 44.38], [0.07, 6.86, 43.35], [4.16, 1.02, 43.1], [2.74, 2.97, 42.92], [5.52, 1.02, 41.03], [1.37, 6.88, 40.84], [2.85, 1.02, 40.59], [4.35, 1.03, 39.57], [4.57, 6.87, 39.27], [0.61, 1.0, 38.19], [3.45, 1.01, 37.7], [1.74, 1.04, 36.76], [4.55, 2.98, 36.57], [1.88, 6.87, 36.49], [0.33, 1.02, 35.39], [3.12, 1.01, 34.98], [4.77, 2.97, 33.96], [1.78, 6.86, 33.85], [4.54, 1.04, 33.62], [0.68, 0.94, 32.7], [3.4, 1.3, 32.19], [1.38, 2.96, 31.09], [1.63, 1.0, 30.82], [0.18, 0.82, 29.76], [4.12, 6.86, 29.44], [2.82, 1.18, 29.4]], "largest_force_eV_per_A": 0.04}, "run_times": ["structure search with the learned potential PET-MAD and D3 (160 atoms): 421 s on 16 vCPUs (AMD EPYC).", "r²SCAN+rVV10 potentials and edges of a bulk crystal in our DFT code, 2 runs (22 to 24 atoms): 8 s each on 16 vCPUs (AMD EPYC).", "HSE06 band edges of a bulk crystal in our DFT code, 2 runs (22 to 24 atoms): 14 to 18 s each on 60 vCPUs (AMD EPYC).", "r²SCAN+rVV10 relaxation of a slab in our DFT code, 3 runs (72 to 160 atoms): 85 to 999 s each on 16 vCPUs (Intel Xeon).", "r²SCAN+rVV10 single point of a slab in our DFT code, 3 runs (72 to 160 atoms): 90 to 447 s each on 16 vCPUs (Intel Xeon)."]}